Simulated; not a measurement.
{"series": "Wet etching by H₂PO₄⁻, with 3 further water molecules: Si(OSiH₃)–OSiH₃, with OH or F on the centre", "what_changes": "the number of F groups on the centre", "about": "These values are gathered from the members' own records, and the series may have further members that aren't given here. A pair of members is compared in the methods that have both. The methods disagree on it if two put it in opposite orders, each by more than any stated margin, and it's otherwise too close to tell if one is within that margin. Signs are counted likewise. A percentage is null where the mean size is within the margin. Agreement between methods doesn't show that they're right.", "quantities": [{"quantity": "the free-energy barrier at 25 °C, in kJ/mol, as the largest rise from the separate reactants, their complex or an intermediate", "methods_and_checks": ["Each cluster is a free molecule, whose name gives the bond that breaks after a dash, or as atoms 1 and 2 of its SMILES, and one step's rate isn't a film's etch rate. The functionals' values are def2-TZVPD single points by PySCF 2.15.1, in SMD water unless another continuum is named, on B3LYP-D4's structures, which a learned potential proposed, and with B3LYP-D4's vibrations. Any CCSD(T) is Psi4 1.11's DLPNO, with MP2's correction to the basis limit and ωB97M-V's solvation. The separate reactants are the cluster alone, and the etchant with its waters, each at 1 mol/L but for water, which is pure. Every method's barrier is along the path whose top is the lowest found by ωB97M-V, though it may start from a minimum beside that path, and every method's highest free energy is on that same path, which needn't be the lowest by the other methods. These calculations missed their check against measurements. ωB97M-V's barriers are 13 kJ/mol (17%) off on average for molecules in water, and order 49 of 53 clearly different pairs rightly, but its differences are about as far off as the measured ones are large. Against films' etch rates it's 27 kJ/mol (30%) off for Si, Ge and their compounds, and 44 (54%) too low for metals' oxides. It orders only 24 of 35 clear pairs of films rightly, and wrongly makes nitride faster than silica in dilute HF, and Ge slower than Si in H₂O₂."], "members": [{"member": "Si(OSiH₃)(OH)₂–OSiH₃", "note": "Associative.", "ωB97M-V": 56.0, "PBE0-D3(BJ)": 53.9, "r²SCAN-D4": 46.3, "LC-ωPBE-D3(BJ)": 53.9, "ωB97M-V in C-PCM": 50.4}, {"member": "Si(OSiH₃)(OH)F–OSiH₃", "note": "Associative.", "ωB97M-V": 39.8, "PBE0-D3(BJ)": 37.2, "r²SCAN-D4": 35.7, "LC-ωPBE-D3(BJ)": 35.5, "ωB97M-V in C-PCM": 39.1}, {"member": "Si(OSiH₃)F₂–OSiH₃", "note": "Associative.", "ωB97M-V": 38.4, "PBE0-D3(BJ)": 46.5, "r²SCAN-D4": 38.8, "LC-ωPBE-D3(BJ)": 39.0, "ωB97M-V in C-PCM": 41.6}], "agreement": {"margin": 4.0, "all methods": {"on_each_member's_sign": {"agree": 3, "disagree": 0}, "on_each_pair's_order": {"agree": 2, "disagree": 0, "too_close_to_tell": 1}}, "PBE0-D3(BJ) against ωB97M-V": {"on_each_member's_sign": {"agree": 3, "disagree": 0}, "on_each_pair's_order": {"agree": 2, "disagree": 0, "too_close_to_tell": 1}, "mean_difference": 1.13, "mean_absolute_difference_as_percent_of_the_mean_size": 9.5, "mean_absolute_difference_in_changes_between_members_as_percent_of_their_mean_size": 60.8}, "r²SCAN-D4 against ωB97M-V": {"on_each_member's_sign": {"agree": 3, "disagree": 0}, "on_each_pair's_order": {"agree": 2, "disagree": 0, "too_close_to_tell": 1}, "mean_difference": -4.47, "mean_absolute_difference_as_percent_of_the_mean_size": 10.6, "mean_absolute_difference_in_changes_between_members_as_percent_of_their_mean_size": 57.4}, "LC-ωPBE-D3(BJ) against ωB97M-V": {"on_each_member's_sign": {"agree": 3, "disagree": 0}, "on_each_pair's_order": {"agree": 2, "disagree": 0, "too_close_to_tell": 1}, "mean_difference": -1.93, "mean_absolute_difference_as_percent_of_the_mean_size": 5.2, "mean_absolute_difference_in_changes_between_members_as_percent_of_their_mean_size": 27.8}, "ωB97M-V in C-PCM against ωB97M-V": {"on_each_member's_sign": {"agree": 3, "disagree": 0}, "on_each_pair's_order": {"agree": 2, "disagree": 0, "too_close_to_tell": 1}, "mean_difference": -1.03, "mean_absolute_difference_as_percent_of_the_mean_size": 7.1, "mean_absolute_difference_in_changes_between_members_as_percent_of_their_mean_size": 50.0}}}, {"quantity": "the path's highest free energy above the separate reactants at 25 °C, in kJ/mol", "methods_and_checks": ["Each cluster is a free molecule, whose name gives the bond that breaks after a dash, or as atoms 1 and 2 of its SMILES, and one step's rate isn't a film's etch rate. The functionals' values are def2-TZVPD single points by PySCF 2.15.1, in SMD water unless another continuum is named, on B3LYP-D4's structures, which a learned potential proposed, and with B3LYP-D4's vibrations. Any CCSD(T) is Psi4 1.11's DLPNO, with MP2's correction to the basis limit and ωB97M-V's solvation. The separate reactants are the cluster alone, and the etchant with its waters, each at 1 mol/L but for water, which is pure. Every method's barrier is along the path whose top is the lowest found by ωB97M-V, though it may start from a minimum beside that path, and every method's highest free energy is on that same path, which needn't be the lowest by the other methods. These calculations missed their check against measurements. ωB97M-V's barriers are 13 kJ/mol (17%) off on average for molecules in water, and order 49 of 53 clearly different pairs rightly, but its differences are about as far off as the measured ones are large. Against films' etch rates it's 27 kJ/mol (30%) off for Si, Ge and their compounds, and 44 (54%) too low for metals' oxides. It orders only 24 of 35 clear pairs of films rightly, and wrongly makes nitride faster than silica in dilute HF, and Ge slower than Si in H₂O₂."], "members": [{"member": "Si(OSiH₃)(OH)₂–OSiH₃", "ωB97M-V": 56.0, "PBE0-D3(BJ)": 53.9, "r²SCAN-D4": 46.3, "LC-ωPBE-D3(BJ)": 53.9, "ωB97M-V in C-PCM": 50.4}, {"member": "Si(OSiH₃)(OH)F–OSiH₃", "ωB97M-V": 38.1, "PBE0-D3(BJ)": 35.1, "r²SCAN-D4": 29.7, "LC-ωPBE-D3(BJ)": 33.4, "ωB97M-V in C-PCM": 32.2}, {"member": "Si(OSiH₃)F₂–OSiH₃", "ωB97M-V": 38.4, "PBE0-D3(BJ)": 46.5, "r²SCAN-D4": 38.0, "LC-ωPBE-D3(BJ)": 39.0, "ωB97M-V in C-PCM": 38.6}], "agreement": {"margin": 4.0, "all methods": {"on_each_member's_sign": {"agree": 3, "disagree": 0}, "on_each_pair's_order": {"agree": 2, "disagree": 0, "too_close_to_tell": 1}}, "PBE0-D3(BJ) against ωB97M-V": {"on_each_member's_sign": {"agree": 3, "disagree": 0}, "on_each_pair's_order": {"agree": 2, "disagree": 0, "too_close_to_tell": 1}, "mean_difference": 1.0, "mean_absolute_difference_as_percent_of_the_mean_size": 10.0, "mean_absolute_difference_in_changes_between_members_as_percent_of_their_mean_size": 62.0}, "r²SCAN-D4 against ωB97M-V": {"on_each_member's_sign": {"agree": 3, "disagree": 0}, "on_each_pair's_order": {"agree": 2, "disagree": 0, "too_close_to_tell": 1}, "mean_difference": -6.17, "mean_absolute_difference_as_percent_of_the_mean_size": 14.0, "mean_absolute_difference_in_changes_between_members_as_percent_of_their_mean_size": 52.0}, "LC-ωPBE-D3(BJ) against ωB97M-V": {"on_each_member's_sign": {"agree": 3, "disagree": 0}, "on_each_pair's_order": {"agree": 2, "disagree": 0, "too_close_to_tell": 1}, "mean_difference": -2.07, "mean_absolute_difference_as_percent_of_the_mean_size": 5.6, "mean_absolute_difference_in_changes_between_members_as_percent_of_their_mean_size": 29.6}, "ωB97M-V in C-PCM against ωB97M-V": {"on_each_member's_sign": {"agree": 3, "disagree": 0}, "on_each_pair's_order": {"agree": 2, "disagree": 0, "too_close_to_tell": 1}, "mean_difference": -3.77, "mean_absolute_difference_as_percent_of_the_mean_size": 8.8, "mean_absolute_difference_in_changes_between_members_as_percent_of_their_mean_size": 34.1}}}]}